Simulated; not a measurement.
{"material": "Fm-3m TiN(100) on Fm-3m Tl₂PtCl₆(100)", "family": "metals on semiconductors and insulators", "design": {"substrate": "Tl2PtCl6", "film": "TiN", "fit": 1}, "method": "One abrupt interface between two stoichiometric slabs in vacuum, at 0 K, with the film strained to the substrate. Each crystal was relaxed beforehand in r²SCAN+rVV10 in VASP. The learned potential PET-MAD ranked its faces and endings, and with D3 chose the arrangement, and but for a ferromagnet set the film's thinning and inner displacements and each slab's far face, which DFT holds as they are. r²SCAN+rVV10 in our DFT code (PAW, 480 eV, dipole correction) relaxed up to 6 Å on each side of the interface, and the same atoms of each slab alone, for up to three pairs of endings. The values are those of the pair with the highest work of separation less what its two cuts cost in the potential. Band edges are those of the unstrained bulk crystals in HSE06, plus any spin–orbit shift from r²SCAN in VASP, lined up by the atoms' potentials in each slab's middle, and followed to the interface along any field there.", "check_against_measurements": {"summary": "The barriers were compared with published measurements on 249 pairs, whatever face was measured and with a pair's two barriers related by its measured gap, and were 0.45 eV off for electrons and 0.53 for holes (root mean square), with the largest misses on wide gaps. Their differences between two substrates under one metal beat predicting none, though for electrons only narrowly without the gaps of over 5 eV, but those between two metals on one substrate didn't: they were 0.44 eV off against 0.38, though 70% of those measured at 0.2 eV or more had the right sign. The works were compared with those of 62 pairs, mostly from liquid drops on ceramics or glass and then raised by 28% (the median by which the solid metals' calculated surface energies exceed their liquids' measured surface tensions), and were 0.76 J/m² too high on average, most of all on nitrides, SiC and diamond, and their differences were worse than predicting none (1.04 against 0.54 J/m²). The dipole is unchecked. Where two metals' barriers were calculated to differ by 0.65 eV or more, the measured difference was typically a third of that, so a ranking of metals is the calculation's, and may not hold in real contacts. The 25 electron barriers that were calculated at 0.6 eV or less, with 1.5 eV or more for holes, were 0.5 eV too low on average. About a fifth of the library was added after this comparison: most of its magnets, ordered alloys and semimetals, every crystal of over 24 atoms, and those with Pr, Nd or a noble gas. Eleven electron barriers with those metals, seven of them Cr's, were then 0.77 eV off, or 0.43 without Cr on BN, which was 2.2 eV too low. Three more were stopped unfinished.", "properties": {"electron barrier": {"bar": "missed, with an error in a change of substrate of 0.63 eV, against a bar of 0.40 and 1.31 for predicting no change", "least_change_taken_as_resolved": "0.65 eV"}, "hole barrier": {"bar": "missed, with an error in a change of substrate of 0.80 eV, against a bar of 0.40 and 1.71 for predicting no change", "least_change_taken_as_resolved": "0.8 eV"}}, "failed": {"a barrier's change between two metals on one substrate": "an error of 0.44 eV, against a bar of 0.40 and 0.38 for predicting no change", "work of separation": "an error in a change of 1.04 J/m², against a bar of 0.45 and 0.54 for predicting no change"}}, "known_limit": "An outer plane is only partly filled on Tl₂PtCl₆(100) (which keeps TlCl of a plane of Tl₂Cl₂). Such a face's bare levels may be far from a real surface's, and so may the line-up where the crystals hardly bond. Against measurements of liquid metals on crystals with a gap, this method's works of separation did worse than predicting no change. They are those of ideal, clean faces, and can be many times the measured ones, above all on diamond, SiC and nitrides. Our DFT code often warns that a k-mesh, which is shifted off Γ, lacks the crystal's symmetry. For 107 bulk crystals with that warning, the HSE06 gaps were within 0.1 eV of VASP's. Its effect on the slabs is untested.", "warnings": ["Nothing tests whether the two crystals would react, or whether this interface could be grown. Other faces, endings or oxygen contents can give very different values."], "caution": "Some of these results are doubtful; see the notes after them.", "substrate": {"formula": "Tl2PtCl6", "space_group": "Fm-3m", "lattice_lengths_A": [9.698, 9.698, 9.698], "face": "(100)", "cells_in_the_ending": 1, "outer_planes_before_relaxing": "TlCl, PtCl₄ at 2.4 Å", "hse06_gap_eV": 2.56, "spin_orbit_coupling_included": true, "bare_ionisation_energy_eV": 6.96, "bare_electron_affinity_eV": 4.4}, "film": {"formula": "TiN", "space_group": "Fm-3m", "lattice_lengths_A": [4.233, 4.233, 4.233], "face": "(100)", "cells_in_the_ending": 1, "outer_planes_before_relaxing": "TiN, TiN at 2.1 Å", "bare_work_function_eV": 2.91}, "fit": "5 cells of TiN(100) on 1 of Tl₂PtCl₆(100), with [031] along [011], in 47.0 Å² and 96 atoms; the film is strained by +2.5% and +2.5% in the plane and −0.8% along its normal", "values": {"electron_barrier_eV": 0.48, "hole_barrier_eV": 2.08, "work_of_separation_J_per_m2": 0.52, "shortest_distance_across_A": 2.62, "interface_dipole_eV": -1.96}, "standard_errors": {"electron_barrier_eV": 0.2, "hole_barrier_eV": 0.2}, "definitions": {"electron_barrier_eV": "The substrate's conduction edge less the Fermi level.", "hole_barrier_eV": "The Fermi level less the substrate's valence edge.", "work_of_separation_J_per_m2": "The energy to part the interface into two relaxed slabs, with the film still strained.", "shortest_distance_across_A": "The shortest distance between an atom of the substrate and one of the film.", "interface_dipole_eV": "How far joining raises the film's levels against the substrate's, from where a common vacuum level puts them.", "standard_errors": "Rough allowances for tied endings, a field in a slab or charge in r²SCAN's bands. They aren't statistical, and leave out the method's own error."}, "search": ["the learned potential PET-MAD, with D3's dispersion, relaxed 32 placings, and has a work of separation of 0.57 J/m² for this one", "Tl₂PtCl₆ ends, before relaxing and in one cell of its face, in TlCl, PtCl₄ at 2.4 Å", "TiN ends, before relaxing and in one cell of its face, in TiN, TiN at 2.1 Å"], "other_endings": [], "bonding": "shortest distance across 2.62 Å (Ti–Cl, the film's atom first); contacts within 1.17 times their covalent radii and 0.7 Å of both atoms' shortest: Ti–Cl 4.3 per nm² at 2.62–2.99 Å, Ti–Tl 2.1 per nm² at 3.16 Å", "structure": {"cell_A": [[6.857, 0.0, 0.0], [0.0, 6.857, 0.0], [0.0, 0.0, 46.08]], "symbols": "Tl Cl Pt Cl Cl Cl Cl Cl Tl Tl Cl Pt Cl Cl Cl Cl Cl Tl Tl Cl Pt Cl Cl Cl Cl Cl Tl Tl Cl Pt Cl Cl Cl Cl Cl Tl Ti N Ti N Ti N Ti N Ti N Ti N Ti N Ti N Ti N Ti N Ti N Ti N Ti N Ti N Ti N Ti N Ti N Ti N Ti N Ti N Ti N Ti N Ti N Ti N Ti N Ti N Ti N Ti N Ti N Ti N", "substrate_atoms": 36, "positions_from_the_learned_potential_A": [[3.41, 6.86, 7.22], [3.42, 3.42, 6.89], [3.43, 3.42, 9.23], [1.77, 5.07, 9.25], [5.07, 1.77, 9.24], [1.78, 1.76, 9.26], [5.06, 5.08, 9.25], [3.43, 3.42, 11.57], [0.01, 3.43, 11.68], [3.43, 6.85, 11.74], [6.86, 6.86, 11.82], [0.0, 0.0, 14.16], [5.21, 1.65, 14.16], [1.65, 5.21, 14.16], [5.21, 5.21, 14.16], [1.65, 1.65, 14.16], [0.0, 0.0, 16.48], [3.43, 0.0, 16.58], [0.0, 3.43, 16.58], [3.43, 3.43, 16.68], [3.43, 3.43, 19.01], [1.78, 5.07, 19.01], [5.07, 1.78, 19.01], [1.78, 1.78, 19.01], [5.07, 5.07, 19.01], [3.41, 3.43, 21.36], [0.04, 3.43, 21.25], [3.49, 6.86, 21.27], [0.19, 6.85, 21.63], [6.85, 0.03, 23.94], [5.2, 1.68, 23.76], [1.64, 5.23, 24.2], [5.21, 5.23, 23.79], [1.61, 1.72, 24.13], [6.54, 0.07, 26.3], [6.62, 3.44, 25.66], [0.11, 5.39, 39.03], [0.79, 0.59, 39.19], [0.79, 0.59, 37.05], [0.11, 5.39, 37.07], [0.1, 5.39, 34.98], [0.79, 0.59, 34.96], [0.79, 0.59, 32.86], [0.1, 5.39, 32.9], [0.09, 5.39, 30.8], [0.79, 0.58, 30.76], [0.8, 0.57, 28.75], [0.11, 5.35, 28.74], [1.48, 2.64, 39.03], [2.16, 4.7, 39.19], [2.16, 4.7, 37.05], [1.48, 2.64, 37.07], [1.47, 2.65, 34.98], [2.16, 4.7, 34.96], [2.16, 4.7, 32.86], [1.48, 2.64, 32.89], [1.45, 2.62, 30.79], [2.16, 4.69, 30.77], [2.16, 4.69, 28.81], [1.48, 2.64, 28.66], [4.22, 4.01, 39.03], [4.91, 6.07, 39.19], [4.9, 6.07, 37.05], [4.22, 4.02, 37.07], [4.22, 4.02, 34.98], [4.91, 6.07, 34.96], [4.9, 6.07, 32.86], [4.22, 4.01, 32.89], [4.23, 4.03, 30.79], [4.9, 6.07, 30.77], [4.9, 6.08, 28.79], [4.21, 4.02, 28.67], [5.59, 1.27, 39.03], [6.28, 3.33, 39.19], [6.28, 3.33, 37.05], [5.59, 1.27, 37.07], [5.59, 1.27, 34.98], [6.28, 3.33, 34.96], [6.28, 3.33, 32.87], [5.59, 1.27, 32.9], [5.6, 1.26, 30.8], [6.27, 3.33, 30.78], [6.26, 3.33, 28.8], [5.56, 1.3, 28.73], [2.85, 6.76, 39.03], [3.54, 1.96, 39.19], [3.53, 1.96, 37.05], [2.85, 6.76, 37.07], [2.85, 6.76, 34.98], [3.53, 1.96, 34.96], [3.52, 1.96, 32.86], [2.85, 6.76, 32.89], [2.84, 6.75, 30.78], [3.53, 1.96, 30.78], [3.53, 1.96, 28.82], [2.85, 6.76, 28.65]], "relaxed_positions_A": [[3.41, 6.86, 7.22], [3.42, 3.42, 6.89], [3.43, 3.42, 9.23], [1.77, 5.07, 9.25], [5.07, 1.77, 9.24], [1.78, 1.76, 9.26], [5.06, 5.08, 9.25], [3.43, 3.42, 11.57], [0.01, 3.43, 11.68], [3.43, 6.85, 11.74], [6.86, 6.86, 11.82], [0.0, 0.0, 14.16], [5.21, 1.65, 14.16], [1.65, 5.21, 14.16], [5.21, 5.21, 14.16], [1.65, 1.65, 14.16], [0.0, 0.0, 16.48], [3.43, 0.0, 16.58], [0.0, 3.43, 16.58], [3.43, 3.43, 16.68], [3.43, 3.43, 19.01], [1.78, 5.07, 19.01], [5.07, 1.78, 19.01], [1.78, 1.78, 19.01], [5.07, 5.07, 19.01], [3.41, 3.43, 21.34], [0.03, 3.44, 21.33], [3.44, 6.86, 21.37], [0.16, 6.86, 21.5], [6.84, 0.03, 23.93], [5.19, 1.68, 23.79], [1.61, 5.21, 24.14], [5.19, 5.23, 23.81], [1.61, 1.69, 24.1], [6.55, 0.04, 26.4], [6.63, 3.44, 25.66], [0.1, 5.38, 39.02], [0.79, 0.58, 39.18], [0.79, 0.58, 37.04], [0.1, 5.38, 37.06], [0.1, 5.38, 34.98], [0.79, 0.58, 34.95], [0.79, 0.58, 32.86], [0.1, 5.38, 32.89], [0.1, 5.4, 30.8], [0.79, 0.58, 30.74], [0.79, 0.56, 28.72], [0.12, 5.33, 28.76], [1.47, 2.64, 39.02], [2.16, 4.7, 39.18], [2.16, 4.7, 37.04], [1.47, 2.64, 37.06], [1.47, 2.64, 34.98], [2.16, 4.7, 34.95], [2.16, 4.7, 32.86], [1.47, 2.64, 32.89], [1.45, 2.62, 30.79], [2.16, 4.69, 30.76], [2.17, 4.69, 28.8], [1.48, 2.64, 28.67], [4.22, 4.01, 39.02], [4.9, 6.07, 39.18], [4.9, 6.07, 37.04], [4.22, 4.01, 37.06], [4.21, 4.01, 34.98], [4.9, 6.07, 34.95], [4.9, 6.07, 32.86], [4.21, 4.01, 32.89], [4.23, 4.02, 30.8], [4.9, 6.07, 30.75], [4.91, 6.09, 28.76], [4.21, 4.01, 28.67], [5.59, 1.27, 39.02], [6.28, 3.33, 39.18], [6.27, 3.32, 37.04], [5.59, 1.27, 37.06], [5.58, 1.27, 34.98], [6.27, 3.33, 34.95], [6.27, 3.32, 32.86], [5.58, 1.27, 32.89], [5.6, 1.25, 30.8], [6.27, 3.33, 30.78], [6.27, 3.33, 28.8], [5.54, 1.32, 28.75], [2.84, 6.75, 39.02], [3.53, 1.95, 39.18], [3.53, 1.95, 37.04], [2.84, 6.75, 37.06], [2.84, 6.75, 34.98], [3.53, 1.95, 34.95], [3.51, 1.95, 32.86], [2.84, 6.75, 32.89], [2.84, 6.76, 30.79], [3.53, 1.96, 30.76], [3.52, 1.95, 28.8], [2.85, 6.75, 28.66]], "largest_force_eV_per_A": 0.06}, "notes_on_the_results": {"warnings": ["The Fermi level has reached r²SCAN's own conduction band, whose carriers hold it back, so the barriers are less sure. The edges are read just behind the relaxed atoms."]}, "run_times": ["structure search with the learned potential PET-MAD and D3 (96 atoms): 214 s on 16 vCPUs (AMD EPYC).", "r²SCAN+rVV10 potentials and edges of a bulk crystal in our DFT code (9 atoms): 7 s on 16 vCPUs (AMD EPYC).", "HSE06 band edges of a bulk crystal in our DFT code (9 atoms): 12 s on 16 vCPUs (AMD EPYC).", "r²SCAN+rVV10 relaxation of a slab in our DFT code, 3 runs (36 to 96 atoms): 24 to 119 s each on 16 vCPUs (AMD EPYC, Intel Xeon).", "r²SCAN+rVV10 single point of a slab in our DFT code, 3 runs (36 to 96 atoms): 46 to 180 s each on 16 vCPUs (AMD EPYC)."]}